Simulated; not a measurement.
{"material": "amorphous As₄₁Ga₉Si₈Te₄₂", "family": "chalcogenide glasses", "design": {"Ge": 0, "As": 41, "Sb": 0, "Si": 8, "Ga": 9, "chalcogens": {"Te": 100}}, "nominal_atomic_percent": {"As": 41, "Ga": 9, "Si": 8, "Te": 42.0}, "method": "One small cell of this glass, which a learned potential quenched from the melt. r²SCAN-D3 in the DFT code relaxed the atoms without spin, in a cell whose volume the potential had set, and HSE06 was run on the result. A gap lies between a cell's highest filled and lowest empty levels at Γ. The gap without tail states leaves about four orbitals per hundred atoms out of each band. The formation energy is from the elements' crystals, with no correction. The quench is many orders of magnitude faster than any real melt's, and the glass has no hydrogen or pores, so a deposited film may be denser or lighter. This composition may crystallise or unmix when it is really melted. In tests r²SCAN-D3 lowered the potential's resting cells by 20 to 75 meV/atom, so the potential's structures are approximate.", "check_against_measurements": "None of these values has been checked against measurements.", "atoms_in_the_cell": {"As": 33, "Ga": 7, "Si": 6, "Te": 34}, "shows_crystalline_order": false, "formation_energy_ev_per_atom": 0.004, "r2scan_gap_ev": 0.262, "r2scan_gap_without_tail_states_ev": 1.304, "hse06_gap_ev": 0.374, "hse06_gap_without_tail_states_ev": 1.668, "relaxation": {"converged": true, "steps": 10, "energy_change_ev": -3.065, "largest_force_left_ev_per_angstrom": 0.042}, "structure_from_the_learned_potential": {"cubic_cell_side_angstrom": 13.571, "positions_angstrom": {"As": [[2.016, 6.524, 8.299], [4.355, 1.127, 5.518], [10.156, 7.771, 5.238], [3.196, 11.116, 7.23], [11.967, 8.149, 8.421], [6.272, 12.088, 5.171], [10.051, 12.954, 11.027], [7.856, 9.937, 11.219], [7.968, 10.352, 5.821], [12.547, 3.698, 12.664], [7.297, 1.782, 3.071], [5.896, 11.889, 2.662], [3.387, 4.584, 5.813], [4.828, 6.904, 0.45], [8.267, 13.526, 5.794], [3.114, 2.786, 4.115], [10.015, 2.955, 9.908], [5.026, 3.876, 2.964], [11.353, 9.448, 10.488], [3.976, 6.138, 2.656], [10.093, 3.817, 12.24], [9.697, 1.821, 0.097], [12.515, 9.963, 0.061], [4.892, 2.665, 0.783], [12.107, 2.039, 0.948], [8.493, 0.973, 9.869], [1.709, 3.305, 10.361], [0.366, 9.258, 1.95], [1.028, 10.051, 6.672], [0.794, 8.658, 8.729], [11.439, 11.904, 1.126], [9.602, 10.948, 9.572], [1.625, 5.396, 2.526]], "Ga": [[6.685, 4.294, 11.321], [3.846, 10.554, 3.153], [11.767, 6.38, 3.959], [6.002, 10.072, 9.404], [0.362, 6.951, 1.055], [10.527, 8.527, 0.477], [3.288, 5.556, 12.653]], "Si": [[2.729, 11.625, 9.531], [9.505, 9.736, 4.057], [2.597, 13.127, 6.02], [0.798, 5.484, 10.076], [6.653, 8.386, 5.727], [13.424, 11.848, 7.745]], "Te": [[9.274, 13.539, 3.373], [0.573, 0.633, 7.07], [9.541, 7.824, 11.607], [4.171, 2.794, 7.541], [4.011, 0.137, 10.044], [12.998, 2.507, 3.484], [4.229, 0.284, 1.843], [4.421, 5.112, 10.344], [13.504, 13.437, 0.659], [11.262, 3.973, 4.98], [13.092, 1.955, 10.783], [4.274, 8.563, 4.88], [8.195, 4.707, 9.216], [0.3, 11.79, 10.25], [11.015, 11.589, 7.127], [6.85, 1.711, 11.805], [8.291, 12.013, 12.711], [2.745, 9.568, 0.939], [0.844, 4.86, 6.589], [0.735, 7.04, 4.49], [2.453, 3.223, 13.499], [7.576, 2.479, 5.586], [3.839, 9.803, 10.845], [7.061, 5.607, 0.015], [7.96, 6.47, 4.692], [11.929, 5.711, 9.45], [6.077, 12.56, 8.448], [1.769, 12.126, 3.867], [6.321, 7.775, 8.146], [11.567, 11.266, 3.79], [11.384, 6.142, 1.332], [8.436, 9.37, 1.829], [1.199, 7.105, 12.078], [8.966, 3.479, 2.031]]}}, "structure_relaxed_by_dft": {"cubic_cell_side_angstrom": 13.571, "positions_angstrom": {"As": [[1.981, 6.773, 8.399], [4.388, 1.054, 5.657], [10.011, 7.576, 5.37], [3.137, 11.099, 7.235], [11.865, 8.386, 8.536], [6.201, 12.146, 4.899], [9.886, 13.022, 10.996], [7.396, 9.646, 11.966], [7.909, 10.445, 5.557], [12.458, 3.483, 12.909], [7.522, 1.661, 2.975], [5.811, 12.054, 2.43], [3.611, 4.559, 5.958], [4.982, 7.038, 0.432], [8.189, 13.493, 5.642], [3.205, 2.761, 4.252], [10.171, 3.005, 9.799], [5.128, 3.791, 2.971], [11.356, 9.741, 10.591], [4.077, 6.015, 2.553], [10.137, 4.026, 12.06], [9.066, 2.157, 13.274], [12.632, 9.82, 0.219], [4.892, 2.53, 0.873], [11.769, 1.844, 1.153], [8.522, 1.154, 9.739], [1.465, 3.355, 10.013], [0.473, 8.923, 2.038], [0.876, 10.197, 6.79], [0.697, 8.824, 8.857], [11.329, 11.586, 1.366], [9.593, 11.106, 9.467], [1.879, 4.922, 2.237]], "Ga": [[6.763, 4.567, 10.894], [3.933, 10.531, 3.129], [11.549, 6.172, 4.05], [6.258, 9.89, 9.729], [0.438, 6.622, 1.129], [10.626, 8.408, 0.533], [3.533, 5.779, 12.482]], "Si": [[2.909, 11.523, 9.559], [9.555, 9.531, 4.054], [2.56, 13.098, 6.01], [0.691, 5.591, 10.079], [6.598, 8.47, 5.773], [13.418, 12.046, 7.949]], "Te": [[9.543, 0.004, 3.395], [0.496, 0.675, 6.907], [9.532, 8.068, 11.605], [4.031, 2.651, 7.732], [4.385, 13.52, 10.029], [13.124, 2.51, 3.296], [3.854, 0.292, 2.052], [4.379, 5.168, 10.111], [13.208, 13.304, 0.646], [11.186, 3.688, 4.812], [13.165, 1.858, 11.005], [4.208, 8.596, 4.96], [8.408, 4.711, 8.882], [0.561, 11.958, 10.396], [10.942, 12.185, 7.494], [6.917, 1.969, 11.696], [8.246, 11.976, 12.76], [2.805, 9.458, 0.993], [1.006, 5.065, 6.563], [0.459, 7.045, 4.62], [2.542, 3.502, 0.054], [7.58, 2.539, 5.434], [3.849, 9.544, 10.738], [7.239, 6.011, 13.028], [7.736, 6.437, 4.728], [11.84, 5.895, 9.421], [6.358, 12.264, 8.56], [1.809, 11.996, 3.866], [6.75, 7.845, 8.191], [11.671, 10.947, 3.97], [11.431, 5.996, 1.351], [8.511, 9.237, 1.819], [1.213, 7.073, 12.124], [8.522, 3.69, 1.729]]}}, "run_times": ["a learned potential's quench at 0.5 K/ps in LAMMPS, 4 melts to a run, 4 runs (400 atoms): 7,656 to 7,746 s each on 4 vCPUs (AMD EPYC).", "a learned potential's quench of 6 small cells in LAMMPS (80 atoms): 247 s on 4 vCPUs (AMD EPYC).", "r²SCAN-D3 relaxation, 6 runs (79 to 81 atoms): 124 to 919 s each on 16 vCPUs (AMD EPYC, Intel Xeon).", "r²SCAN-D3 single point, 6 runs (79 to 81 atoms): 11 to 20 s each on 16 vCPUs (AMD EPYC, Intel Xeon).", "HSE06 single point, 6 runs (79 to 81 atoms): 29 to 77 s each on 16 vCPUs (AMD EPYC, Intel Xeon)."]}